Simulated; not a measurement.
{"formula": "Ba3WO5Br2", "space_group": "Cmcm", "property": "Bader charges", "method": {"name": "r²SCAN, with Bader's analysis of the density", "program": "our DFT code", "known_error": "In our tests on over 100 crystals, our DFT code's and VASP's mean charges of an element differed by 0.01 e in the median, and by about 0.3 e at most, in perchlorates, where our DFT code's match a calculation with all the electrons."}, "notes": ["Sites are numbered by element in the order of the structure's list, and are given only where an element's atoms differ by 0.05 e or more.", "A Bader charge is not an oxidation state: in a salt it's usually smaller, and in an alloy it also counts how the atoms share the space.", "Our own script averages the atoms' charges, and gives any maximum of the density on a bond between two like atoms of a non-metal or metalloid to those atoms.", "The values leave out spin–orbit coupling.", "The remaining notes are on the crystal's structure and ground state.", "In a wide-gap oxide of Ti, V, Nb, Ta, Mo or W, the gap in r²SCAN is typically 0 to 15% below the measured edge of absorption, by our tests."], "structure": {"cell": {"a": 5.909, "b": 14.09, "c": 11.705}, "sites": [["Ba", "4c", 0, 0.1052, 0.25], ["Ba", "8f", 0, 0.3448, 0.0374], ["W", "4c", 0, 0.7611, 0.25], ["O", "4c", 0, 0.8843, 0.25], ["O", "16h", 0.2203, 0.2739, 0.6383], ["Br", "4a", 0, 0, 0], ["Br", "4c", 0, 0.507, 0.25]], "relaxed_in": "r²SCAN", "starting_structure": "a guess, made by putting other elements into another crystal's structure, and relaxing or resizing it with learned potentials"}, "values": {"mean_charges_e": {"Ba": 1.6, "W": 2.98, "O": -1.24, "Br": -0.79}, "charges_of_unlike_sites_e": {"O1": -1.04, "O2": -1.29}, "mean_basin_volumes_Å3": {"Ba": 25.9, "W": 10.1, "O": 16.0, "Br": 37.9}}, "ground_state": {"method": "r²SCAN", "program": "our DFT code", "energy_above_hull_meV_per_atom": 0, "magnetic_order": "none"}, "run_times": {"this_property": ["Our DFT code, r²SCAN single point with Bader charges (22 atoms, 80 k-points): 46 s on 4 vCPUs (Intel Xeon)."]}}